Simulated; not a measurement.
{"material": "amorphous Ge₂₈Si₁₇Sb₈S₂₉.₁Te₁₇.₉", "family": "chalcogenide glasses", "design": {"Ge": 28, "As": 0, "Sb": 8, "Si": 17, "Ga": 0, "chalcogens": {"S": 62, "Te": 38}}, "nominal_atomic_percent": {"Ge": 28, "Si": 17, "Sb": 8, "S": 29.14, "Te": 17.86}, "method": "One small cell of this glass, which a learned potential quenched from the melt. r²SCAN-D3 in the DFT code relaxed the atoms without spin, in a cell whose volume the potential had set, and HSE06 was run on the result. A gap lies between a cell's highest filled and lowest empty levels at Γ. The gap without tail states leaves about four orbitals per hundred atoms out of each band. The formation energy is from the elements' crystals, with no correction. The quench is many orders of magnitude faster than any real melt's, and the glass has no hydrogen or pores, so a deposited film may be denser or lighter. This composition may crystallise or unmix when it is really melted. In tests r²SCAN-D3 lowered the potential's resting cells by 20 to 75 meV/atom, so the potential's structures are approximate.", "check_against_measurements": "None of these values has been checked against measurements.", "atoms_in_the_cell": {"Ge": 22, "S": 23, "Sb": 8, "Si": 13, "Te": 14}, "shows_crystalline_order": false, "formation_energy_ev_per_atom": -0.164, "r2scan_gap_ev": 0.808, "r2scan_gap_without_tail_states_ev": 1.509, "hse06_gap_ev": 1.139, "hse06_gap_without_tail_states_ev": 1.867, "relaxation": {"converged": true, "steps": 24, "energy_change_ev": -2.599, "largest_force_left_ev_per_angstrom": 0.034}, "structure_from_the_learned_potential": {"cubic_cell_side_angstrom": 13.457, "positions_angstrom": {"Ge": [[8.901, 5.837, 6.691], [9.39, 13.275, 1.173], [5.447, 13.228, 0.974], [13.188, 8.795, 4.658], [1.221, 6.673, 0.864], [2.862, 3.533, 7.877], [8.27, 0.671, 3.264], [2.326, 12.873, 10.136], [4.111, 1.606, 4.797], [13.078, 10.951, 0.076], [5.256, 7.779, 7.492], [10.158, 0.892, 4.836], [7.487, 6.195, 4.575], [3.3, 5.32, 1.261], [2.092, 1.77, 11.014], [11.378, 11.821, 1.656], [1.299, 9.183, 0.776], [5.102, 1.275, 10.219], [3.442, 9.412, 12.887], [7.136, 2.756, 2.56], [4.142, 7.98, 3.559], [10.987, 7.798, 1.25]], "S": [[12.02, 1.443, 3.639], [12.204, 6.131, 8.427], [9.527, 9.127, 8.36], [8.282, 8.389, 11.273], [11.931, 8.605, 10.947], [6.004, 9.571, 8.796], [10.269, 11.379, 11.077], [4.69, 6.516, 11.15], [2.51, 6.329, 8.635], [5.166, 3.43, 9.272], [10.968, 4.544, 5.273], [8.319, 3.563, 7.117], [7.23, 4.468, 11.755], [11.65, 2.623, 7.79], [3.057, 1.102, 6.823], [1.291, 13.38, 2.305], [1.205, 3.043, 9.405], [7.11, 6.485, 8.444], [3.081, 6.291, 4.666], [0.7, 4.82, 6.21], [2.416, 2.896, 3.923], [0.864, 8.459, 6.714], [2.3, 8.924, 10.895]], "Sb": [[7.538, 11.94, 13.28], [10.235, 9.926, 3.123], [10.269, 11.758, 5.648], [4.461, 12.719, 3.457], [5.886, 3.866, 4.602], [3.714, 3.23, 12.999], [9.602, 3.818, 2.281], [4.317, 12.969, 8.273]], "Si": [[7.696, 8.407, 9.203], [2.585, 6.846, 10.769], [3.629, 4.578, 3.522], [7.508, 2.44, 12.418], [10.1, 2.809, 6.303], [5.862, 2.112, 0.619], [12.318, 10.715, 11.273], [5.154, 4.422, 11.201], [1.024, 12.887, 0.229], [12.226, 4.523, 7.029], [12.815, 12.984, 3.196], [9.989, 9.349, 10.43], [0.646, 6.535, 7.518]], "Te": [[0.785, 5.562, 11.99], [0.083, 11.803, 9.314], [2.06, 9.695, 3.278], [6.821, 12.653, 4.905], [9.909, 2.18, 13.296], [6.397, 8.609, 5.007], [13.408, 1.37, 12.493], [7.657, 0.719, 10.573], [5.085, 7.217, 1.204], [8.642, 6.433, 2.066], [13.093, 11.671, 5.399], [7.667, 10.012, 1.871], [3.374, 12.282, 12.72], [12.723, 6.188, 2.517]]}}, "structure_relaxed_by_dft": {"cubic_cell_side_angstrom": 13.457, "positions_angstrom": {"Ge": [[8.893, 5.306, 7.541], [9.304, 13.36, 1.076], [5.32, 13.338, 1.212], [13.263, 8.742, 4.629], [1.251, 6.723, 0.796], [2.921, 3.738, 7.806], [8.412, 0.841, 3.229], [2.149, 12.241, 9.838], [3.83, 1.663, 4.697], [13.177, 11.005, 13.321], [5.42, 7.769, 7.174], [10.34, 0.955, 4.754], [7.952, 5.542, 5.189], [3.438, 5.536, 1.348], [1.866, 1.232, 10.451], [11.406, 11.963, 1.425], [1.446, 9.248, 0.655], [4.456, 1.384, 10.072], [3.626, 9.517, 12.82], [7.055, 2.843, 2.67], [4.446, 8.178, 3.862], [11.155, 7.759, 1.176]], "S": [[12.243, 1.528, 3.655], [12.412, 6.116, 8.424], [9.457, 8.885, 8.353], [8.193, 8.328, 11.284], [11.868, 8.571, 10.92], [5.973, 9.482, 8.719], [10.129, 11.29, 11.009], [4.603, 6.617, 11.211], [2.611, 6.349, 8.615], [4.97, 3.571, 9.393], [11.038, 4.492, 5.504], [8.415, 2.911, 7.321], [7.124, 4.491, 11.879], [11.972, 2.515, 7.848], [2.572, 1.29, 6.558], [1.384, 13.303, 2.234], [1.345, 3.127, 9.385], [6.886, 6.33, 8.57], [3.305, 6.352, 4.798], [0.857, 4.879, 6.132], [2.393, 2.969, 3.538], [1.055, 8.526, 6.655], [2.184, 8.978, 10.881]], "Sb": [[7.347, 11.932, 13.42], [10.322, 10.188, 3.066], [10.335, 11.836, 5.583], [4.554, 12.672, 3.733], [5.739, 3.612, 4.797], [3.556, 3.373, 13.213], [9.115, 4.47, 2.894], [3.933, 13.161, 7.933]], "Si": [[7.591, 8.269, 9.219], [2.517, 6.915, 10.713], [3.716, 4.687, 3.558], [7.267, 2.436, 12.536], [10.305, 2.665, 6.469], [5.685, 2.237, 0.789], [12.224, 10.708, 11.091], [5.025, 4.516, 11.375], [1.118, 12.954, 0.122], [12.457, 4.439, 7.095], [12.86, 13.055, 3.022], [9.913, 9.244, 10.414], [0.794, 6.611, 7.443]], "Te": [[0.832, 5.518, 11.948], [13.135, 11.797, 9.008], [1.966, 9.631, 3.188], [7.072, 12.89, 4.968], [9.676, 2.201, 13.268], [7.317, 8.011, 5.088], [0.187, 1.54, 12.478], [6.926, 0.685, 10.749], [5.202, 7.375, 1.361], [8.736, 6.744, 1.402], [13.119, 11.675, 5.217], [7.746, 10.085, 2.034], [3.545, 12.492, 12.826], [12.697, 5.964, 2.302]]}}, "run_times": ["a learned potential's quench at 0.5 K/ps in LAMMPS, 4 melts to a run, 4 runs (399 to 401 atoms): 5,595 to 5,903 s each on 4 vCPUs (AMD EPYC).", "a learned potential's quench of 6 small cells in LAMMPS (78 atoms): 210 s on 4 vCPUs (AMD EPYC).", "r²SCAN-D3 relaxation, 6 runs (78 to 80 atoms): 78 to 614 s each on 16 vCPUs (AMD EPYC, Intel Xeon).", "r²SCAN-D3 single point, 6 runs (78 to 80 atoms): 8 to 31 s each on 16 vCPUs (Intel Xeon).", "HSE06 single point, 6 runs (78 to 80 atoms): 25 to 54 s each on 16 vCPUs (Intel Xeon)."]}